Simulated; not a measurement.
{"formula": "Sc3VO7", "space_group": "C222_1", "property": "phonon spectrum", "method": {"name": "harmonic phonons by finite displacements in r²SCAN", "program": "Our DFT code for the forces and phonopy 4.13 for the interpolation, with our own scripts for the force constants and sums", "known_error": "In our tests of r²SCAN, 11 of 136 crystals with a measured structure had an imaginary mode, and in 7 crystals whose lowest mode was at 20i to 73i cm⁻¹, VASP's lay within 9 cm⁻¹ of it."}, "notes": ["The force constants are from frozen waves at 6 distinct wavevectors, on a superlattice that is at least 12 Å across.", "The LO–TO splitting is from Born charges and ε∞ found by perturbation theory in our DFT code with r²SCAN.", "The optical frequencies at Γ are without the shift of the longitudinal modes.", "The zone's boundary is listed only where a wave doubles the cell.", "The dispersion's lines are in the reciprocal axes of the conventional cell, and run from Γ up to the wave that doubles the primitive cell. A point with * is interpolated, which is least sure for the lowest branches, and can make a real mode imaginary. At ζ = 0 the longitudinal modes have their shift for that direction.", "A negative frequency is an imaginary one.", "Wavevectors q are in the reciprocal axes of the conventional cell. After ≡ comes the shortest equivalent one.", "The remaining notes are on the crystal's structure and ground state.", "The gap in r²SCAN is typically 20 to 30% too narrow, by our tests."], "caution": "Some of these results are doubtful; see the notes after them.", "values": {"has_imaginary_modes": true, "most_imaginary_frequency_cm-1": -145, "most_imaginary_at": "Γ", "highest_frequency_cm-1": 906, "optical_frequencies_at_gamma_cm-1": [-145, 108, 127, 136, 162, 164, 167, 181, 193, 211, 221, 227, 232, 232, 242, 247, 250, 259, 259, 260, 278, 281, 289, 291, 294, 312, 315, 321, 330, 331, 334, 338, 343, 362, 366, 384, 386, 396, 407, 414, 414, 419, 461, 462, 469, 485, 488, 493, 499, 516, 522, 546, 549, 572, 589, 620, 634, 686, 722, 749, 775, 824, 899], "highest_longitudinal_frequency_at_gamma_cm-1": 906, "frequencies_at_zone_boundary_cm-1": {"q = (1, 0, 0) ≡ (0, 1, 0)": [-143, 44, 83, 132, 145, 148, 156, 157, 173, 173, 178, 181, 186, 200, 209, 215, 227, 229, 235, 250, 256, 262, 267, 281, 287, 288, 300, 302, 314, 325, 326, 335, 336, 339, 356, 359, 367, 368, 376, 380, 383, 388, 391, 424, 444, 464, 478, 481, 484, 495, 498, 524, 535, 538, 572, 583, 601, 605, 624, 648, 683, 755, 787, 833, 848, 895], "q = (1/2, 1/2, 0)": [-136, 95, 97, 101, 119, 127, 144, 151, 156, 162, 173, 182, 194, 204, 212, 226, 228, 238, 243, 257, 270, 273, 278, 283, 288, 290, 297, 305, 312, 316, 320, 335, 343, 344, 351, 357, 365, 371, 378, 387, 393, 413, 416, 432, 438, 450, 457, 464, 473, 481, 486, 527, 542, 553, 571, 575, 590, 616, 628, 637, 684, 734, 776, 830, 830, 900], "q = (1, 0, 1/2) ≡ (0, 1, 1/2)": [101, 101, 125, 125, 145, 145, 161, 161, 170, 170, 182, 182, 207, 207, 218, 218, 227, 227, 254, 254, 269, 269, 270, 270, 286, 286, 308, 308, 321, 321, 328, 328, 343, 343, 353, 353, 362, 362, 391, 391, 407, 407, 413, 413, 431, 431, 474, 474, 480, 480, 496, 496, 517, 517, 579, 579, 614, 614, 629, 629, 744, 744, 797, 797, 881, 881], "q = (1/2, 1/2, 1/2)": [104, 104, 116, 116, 131, 131, 153, 153, 168, 168, 190, 190, 199, 199, 219, 219, 234, 234, 249, 249, 268, 268, 279, 279, 301, 301, 311, 311, 329, 329, 336, 336, 347, 347, 354, 354, 362, 362, 388, 388, 405, 405, 411, 411, 430, 430, 467, 467, 477, 477, 490, 490, 527, 527, 584, 584, 605, 605, 626, 626, 738, 738, 786, 786, 880, 880], "q = (0, 0, 1/2)": [105, 105, 114, 114, 123, 123, 160, 160, 181, 181, 192, 192, 214, 214, 214, 214, 236, 236, 246, 246, 266, 266, 276, 276, 284, 284, 307, 307, 316, 316, 329, 329, 334, 334, 362, 362, 371, 371, 396, 396, 407, 407, 428, 428, 433, 433, 468, 468, 481, 481, 496, 496, 526, 526, 576, 576, 600, 600, 621, 621, 738, 738, 770, 770, 880, 880]}, "dispersion_cm-1": {"(ζ, 0, 0)": {"ζ = 0": [-145, 0, 0, 0, 108, 127, 136, 162, 164, 172, 181, 193, 211, 221, 227, 232, 232, 242, 250, 251, 259, 260, 272, 278, 281, 291, 294, 301, 312, 315, 329, 330, 334, 337, 338, 343, 366, 376, 386, 396, 407, 412, 414, 419, 461, 462, 469, 471, 485, 488, 499, 516, 522, 546, 549, 570, 589, 619, 625, 638, 686, 749, 775, 801, 824, 906], "ζ = 1/2*": [-138, 46, 91, 111, 112, 131, 141, 162, 167, 170, 180, 190, 202, 206, 214, 220, 222, 229, 233, 245, 266, 279, 279, 280, 294, 302, 305, 308, 309, 319, 332, 332, 338, 339, 347, 354, 358, 369, 373, 379, 391, 420, 423, 432, 438, 454, 457, 463, 470, 482, 495, 523, 534, 561, 566, 570, 598, 618, 629, 634, 682, 747, 788, 808, 829, 900], "ζ = 1": [-143, 44, 83, 132, 145, 148, 156, 157, 173, 173, 178, 181, 186, 200, 209, 215, 227, 229, 235, 250, 256, 262, 267, 281, 287, 288, 300, 302, 314, 325, 326, 335, 336, 339, 356, 359, 367, 368, 376, 380, 383, 388, 391, 424, 444, 464, 478, 481, 484, 495, 498, 524, 535, 538, 572, 583, 601, 605, 624, 648, 683, 755, 787, 833, 848, 895]}, "(0, ζ, 0)": {"ζ = 0": [-145, 0, 0, 0, 108, 131, 136, 164, 167, 171, 181, 193, 211, 221, 227, 232, 242, 247, 250, 259, 259, 260, 278, 281, 281, 289, 291, 299, 315, 317, 321, 330, 331, 334, 338, 362, 366, 384, 386, 394, 407, 414, 415, 416, 452, 462, 469, 474, 488, 493, 499, 516, 521, 546, 549, 572, 589, 600, 620, 634, 686, 722, 775, 824, 856, 899], "ζ = 1/2*": [-142, 47, 82, 98, 135, 145, 149, 170, 173, 175, 180, 195, 199, 205, 209, 217, 228, 231, 236, 245, 250, 250, 263, 285, 286, 291, 293, 294, 315, 326, 334, 335, 339, 345, 350, 358, 364, 374, 375, 386, 391, 403, 421, 433, 439, 455, 464, 478, 487, 496, 497, 519, 528, 548, 562, 581, 592, 595, 632, 635, 684, 739, 783, 831, 851, 897], "ζ = 1": [-143, 44, 83, 132, 145, 148, 156, 157, 173, 173, 178, 181, 186, 200, 209, 215, 227, 229, 235, 250, 256, 262, 267, 281, 287, 288, 300, 302, 314, 325, 326, 335, 336, 339, 356, 359, 367, 368, 376, 380, 383, 388, 391, 424, 444, 464, 478, 481, 484, 495, 498, 524, 535, 538, 572, 583, 601, 605, 624, 648, 683, 755, 787, 833, 848, 895]}, "(0, 0, ζ)": {"ζ = 0": [0, 0, 0, 67, 127, 127, 155, 162, 164, 167, 182, 193, 215, 221, 227, 232, 232, 242, 247, 250, 259, 259, 260, 280, 281, 289, 294, 312, 315, 321, 329, 330, 331, 338, 343, 362, 366, 384, 385, 396, 402, 407, 415, 419, 458, 461, 469, 485, 488, 493, 499, 512, 521, 522, 546, 572, 589, 619, 623, 634, 722, 749, 761, 808, 824, 899], "ζ = 1/4*": [57, 63, 97, 111, 126, 131, 155, 160, 173, 174, 180, 193, 207, 218, 222, 225, 235, 237, 239, 244, 260, 263, 277, 280, 287, 289, 297, 304, 320, 323, 326, 329, 332, 339, 346, 359, 370, 379, 389, 397, 401, 415, 418, 420, 448, 455, 467, 471, 481, 493, 498, 503, 520, 526, 567, 572, 587, 614, 622, 628, 726, 754, 755, 789, 851, 896], "ζ = 1/2": [105, 105, 114, 114, 123, 123, 160, 160, 181, 181, 192, 192, 214, 214, 214, 214, 236, 236, 246, 246, 266, 266, 276, 276, 284, 284, 307, 307, 316, 316, 329, 329, 334, 334, 362, 362, 371, 371, 396, 396, 407, 407, 428, 428, 433, 433, 468, 468, 481, 481, 496, 496, 526, 526, 576, 576, 600, 600, 621, 621, 738, 738, 770, 770, 880, 880]}}, "density_of_states": {"bin_width_cm-1": 50, "percent_of_modes": [0, 2, 7, 9, 11, 10, 13, 9, 8, 8, 4, 5, 5, 1, 2, 2, 2, 2, 0], "percent_imaginary": 0.6}, "mean_frequency_cm-1": null, "zero_point_energy_meV_per_atom": null, "vibrational_entropy_J_per_K_mol_atoms": null, "isochoric_heat_capacity_J_per_K_mol_atoms": null}, "structure": {"cell": {"a": 7.125, "b": 9.779, "c": 6.895}, "sites": [["Sc", "4a", 0.0582, 0, 0], ["Sc", "8c", 0.2294, 0.2712, 0.7621], ["V", "4a", 0.5133, 0, 0], ["O", "4b", 0, 0.1265, 0.25], ["O", "4b", 0, 0.5685, 0.25], ["O", "4b", 0, 0.8539, 0.25], ["O", "8c", 0.1711, 0.3713, 0.0558], ["O", "8c", 0.2049, 0.3735, 0.4761]], "relaxed_in": "r²SCAN", "starting_structure": "a guess, made by putting other elements into a known structure and scaling its cell"}, "ground_state": {"method": "r²SCAN", "program": "our DFT code", "energy_above_hull_meV_per_atom": 70, "magnetic_order": "none"}, "notes_on_the_results": {"notes": ["There are imaginary modes at 3 of the 6 wavevectors that were calculated. The lowest calculated mode is 145i cm⁻¹ at Γ. It has 81% of its kinetic energy on V and 13% on O, and moves the atoms mostly along c. V moves furthest. So the crystal would distort at 0 K, unless zero-point motion prevents it. Heat can make such a structure stable, which harmonic phonons can't show.", "The sums over the modes don't count as values, since they need every mode to be real. With every imaginary mode, which is 0.6% of all, taken as a real one of the same size, the sums over the zone give a mean frequency of 376 cm⁻¹, a zero-point energy of 70.0 meV per atom, and at 298 K an entropy of 17.3 and a heat capacity of 18.8 J/(K·mol of atoms). The lowest gap in the spectrum runs from 649 to 682 cm⁻¹."]}, "run_times": {"this_property": ["Our DFT code, r²SCAN single point (22 atoms, 128 k-points): 74 s on 4 vCPUs (AMD EPYC).", "Our DFT code, r²SCAN single point, 157 runs: from 15 s (22 atoms, 128 k-points) to 80 s (44 atoms, 64 k-points) on 16 vCPUs (AMD EPYC), summing to 1.7 h.", "Our DFT code, r²SCAN DFPT permittivity and Born charges with their ground state (22 atoms, 60 k-points, further k-points of its own for the field's response): 33 s on 16 vCPUs (AMD EPYC).", "phonopy, phonon spectrum and thermal properties from given force constants (22 atoms): 5 s on 4 vCPUs (AMD EPYC).", "phonopy, phonon density of states from given force constants (22 atoms): 3 s on 4 vCPUs (AMD EPYC).", "phonopy, phonon dispersion from given force constants (22 atoms): 2 s on 4 vCPUs (AMD EPYC).", "Together these used 27 vCPU-hours."]}}